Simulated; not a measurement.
{"formula": "YCmCl6", "space_group": "C2", "property": "magnetic ground state among collinear orders", "method": {"name": "r²SCAN+rVV10", "program": "dft", "known_error": "On compounds of Ce, Yb and the actinides in our tests, it told rightly whether a magnet has a net moment or is an antiferromagnet in 29 of 41, and gave moments to 30 of 43 that have no magnetic order."}, "notes": ["The moments are spins alone, and a site's is that within a sphere whose radius is about 0.4 of its atom's shortest bond.", "The values with spin–orbit coupling rest on a further run, with no atom moved and the spins started along c. All the others leave it out.", "Nearly all the compounds of Cm from which the hull is built are copies of like elements' compounds, so a missing competing phase is likelier than usual.", "The gap of a halide in r²SCAN+rVV10 is typically 25 to 35% too narrow, by our tests.", "With spin–orbit coupling a gap in r²SCAN+rVV10 is usually too narrow, so it needn't be nearer the real one than the gap without."], "caution": "Some of these results are doubtful; see the notes after them.", "structure": {"cell": {"a": 6.979, "b": 12.029, "c": 6.32, "beta": 111.48}, "sites": [["Y", "2a", 0, 0, 0], ["Cm", "2a", 0, 0.3326, 0], ["Cl", "4c", 0.2198, 0.1625, 0.2566], ["Cl", "4c", 0.2347, 0.9906, 0.7542], ["Cl", "4c", 0.2449, 0.3465, 0.7515]], "relaxed_in": "r²SCAN+rVV10", "starting_structure": "a guess, made by putting other elements into another crystal's structure, with its cell estimated from like compounds, by learned potentials and a fit to DFT's volumes"}, "values": {"magnetic_order": "ferromagnetic", "kind_of_order_is_decided_in_this_method": false, "net_moment_μB_per_formula_unit": 7.0, "magnetisation_T": 0.33, "site_moments_μB": {"Cm": 6.67}, "with_spin_orbit": {"sizes_of_spin_moments_μB": {"Cm": 6.5}, "net_spin_moment_μB_per_formula_unit": 6.84}, "without_it_on_the_same_k_points": {"sizes_of_spin_moments_μB": {"Cm": 6.67}, "net_spin_moment_μB_per_formula_unit": 7.0}, "list_of_orders": [{"order": "spins opposed in all of the Cm–Cm pairs at 6.32 Å and all at 6.95 Å", "energy_meV_per_magnetic_atom": -0.1}, {"order": "spins opposed in all of the Cm–Cm pairs at 6.32 Å and half at 6.95 Å", "energy_meV_per_magnetic_atom": -0.1}, {"order": "spins opposed in none of the Cm–Cm pairs at 6.32 Å and half at 6.95 Å", "energy_meV_per_magnetic_atom": -0.1}, {"order": "spins opposed in none of the Cm–Cm pairs at 6.32 Å and all at 6.95 Å", "energy_meV_per_magnetic_atom": -0.1}, {"order": "parallel spins", "energy_meV_per_magnetic_atom": 0}]}, "ground_state": {"method": "r²SCAN+rVV10", "program": "dft", "energy_above_hull_meV_per_atom": 68}, "notes_on_the_results": {"notes": ["By their coarse meshes of k-points, the list's energies can be several meV off.", "The lowest orders that were compared lie within 1 meV per magnetic atom of each other, so in this method the crystal would order only below about 10 K, if at all, unless other pairs of spins couple more strongly.", "The magnetic order is undecided, since the lowest states are too close to rank with confidence. One of them has opposed spins and no net moment, and the values are for another.", "No state is clearly lower than this one, of those found from six collinear starts. The list's distances and energies, per Cm, are from rougher runs with fewer k-points, on the structure relaxed from parallel spins. With the full k-points, and relaxed only where that promised a gain, the best other state lies 0.1 meV per Cm lower. That is so slight that parallel spins are shown by convention. The gap depends on the order: in r²SCAN+rVV10 and on the same k-points, another state, with opposed spins and no net moment, has a gap that is 0.09 eV wider. In the rougher runs, an opposed order at −0.1 meV per Cm has a gap in r²SCAN+rVV10 that is 0.16 eV wider than parallel spins'. The list leaves out further states, from −0.1 up."]}}